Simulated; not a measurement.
{"series": "The 180° wall on (21-30), an IDB* with a kink every 2½ cells, whose step moves those kinks, in AlN alloyed with Y, in arrangement 1", "what_changes": "the share of its Al that is replaced", "about": "These values are gathered from the members' own records, and the series may have further members that aren't given here. A pair of members is compared in the methods that have both. The methods disagree on it if two put it in opposite orders, each by more than any stated margin, and it's otherwise too close to tell if one is within that margin. Signs are counted likewise. A percentage is null where the mean size is within the margin. Agreement between methods doesn't show that they're right.", "quantities": [{"quantity": "the wall's energy, in mJ/m²", "methods_and_checks": ["Plane-wave PAW DFT at 0 K in the DFT code. The structures are r²SCAN+rVV10's, and the other methods are single points on those, scaled to their own lattices. No directly measured wall energy was found to check these against."], "members": [{"member": "8.3%", "r²SCAN+rVV10": 268.0, "r²SCAN": 257.0, "PBEsol": 255.0, "LDA": 270.0, "HSE06": 253.0}, {"member": "16.7%", "r²SCAN+rVV10": 239.0, "r²SCAN": 229.0, "PBEsol": 225.0, "LDA": 238.0, "HSE06": 225.0}, {"member": "25.0%", "r²SCAN+rVV10": 223.0, "r²SCAN": 214.0, "PBEsol": 208.0, "LDA": 219.0, "HSE06": 209.0}, {"member": "33.3%", "r²SCAN+rVV10": 219.0, "r²SCAN": 212.0, "PBEsol": 206.0, "LDA": 217.0, "HSE06": 207.0}, {"member": "41.7%", "r²SCAN": 188.0, "PBEsol": 175.0, "LDA": 185.0, "HSE06": 182.0}]}]}